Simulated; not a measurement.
{"material": "amorphous Si₆₄Y₃₀Ti₆ oxynitride with 40% N", "family": "silicate, aluminate and oxynitride glasses", "design": {"Al": 0, "Mg": 0, "Sr": 0, "La": 0, "Y": 30, "Sc": 0, "Ta": 0, "Ti": 6, "nitrogen": 40}, "nominal_atomic_percent": {"Si": 25.18, "Y": 11.8, "Ti": 2.36, "O": 36.39, "N": 24.26}, "method": "One small cell of this glass, which a learned potential quenched from the melt. r²SCAN in the DFT code relaxed the atoms without spin, in a cell whose volume the potential had set, and HSE06 was run on the result. A gap lies between a cell's highest filled and lowest empty levels at Γ, so tail and defect states count. The formation energy is from the elements' crystals and O₂ and N₂ molecules, with no correction. The quench is many orders of magnitude faster than any real melt's, and the glass has no hydrogen or pores, so a deposited film may be denser or lighter. This composition may crystallise, unmix or lose nitrogen when it is really melted.", "check_against_measurements": "None of these values has been checked against measurements.", "atoms_in_the_cell": {"N": 19, "O": 29, "Si": 20, "Ti": 2, "Y": 9}, "shows_crystalline_order": false, "formation_energy_ev_per_atom": -2.362, "r2scan_gap_ev": 2.706, "hse06_gap_ev": 3.868, "relaxation": {"converged": true, "steps": 7, "energy_change_ev": -0.17, "largest_force_left_ev_per_angstrom": 0.049}, "structure_from_the_learned_potential": {"cubic_cell_side_angstrom": 10.03, "positions_angstrom": {"N": [[8.089, 2.467, 9.937], [6.93, 9.302, 5.246], [2.768, 6.062, 5.862], [2.633, 1.711, 3.201], [2.299, 3.461, 6.805], [4.224, 0.571, 5.851], [5.172, 0.194, 3.225], [9.611, 9.435, 7.606], [4.673, 8.198, 6.957], [2.208, 4.469, 1.923], [7.362, 4.954, 8.59], [4.712, 4.762, 0.595], [7.364, 7.561, 7.604], [0.809, 4.281, 9.133], [2.804, 2.875, 9.714], [8.849, 4.997, 1.159], [4.921, 4.1, 5.732], [0.455, 2.676, 1.61], [5.26, 6.828, 4.714]], "O": [[9.245, 5.55, 3.799], [0.961, 1.584, 8.296], [6.711, 5.719, 2.976], [4.416, 4.627, 3.304], [9.653, 6.935, 8.743], [7.275, 2.805, 7.161], [1.141, 9.432, 9.895], [6.519, 1.862, 5.025], [5.671, 8.136, 0.469], [2.212, 9.546, 7.298], [0.975, 8.01, 2.159], [7.122, 4.459, 5.039], [5.552, 2.755, 9.023], [7.906, 8.562, 2.768], [8.011, 3.31, 2.711], [0.1, 4.917, 6.432], [2.741, 8.314, 4.719], [3.355, 9.697, 1.484], [6.685, 0.064, 7.681], [4.22, 0.247, 8.76], [0.19, 2.177, 5.755], [9.424, 0.113, 4.203], [3.866, 5.242, 8.018], [3.519, 6.84, 2.103], [2.811, 7.26, 9.535], [8.262, 9.002, 9.925], [4.725, 1.917, 1.237], [9.285, 7.711, 5.034], [1.34, 3.941, 4.269]], "Si": [[3.931, 0.951, 2.355], [8.39, 8.864, 4.304], [1.521, 3.677, 0.575], [0.976, 9.979, 8.362], [1.683, 3.079, 2.901], [5.581, 5.22, 4.304], [3.785, 5.208, 1.918], [4.436, 3.158, 0.138], [0.881, 3.618, 5.813], [3.911, 9.757, 7.296], [8.663, 8.332, 8.474], [8.817, 3.178, 1.266], [8.169, 4.988, 2.761], [6.39, 8.701, 6.825], [3.875, 7.361, 5.527], [1.806, 2.963, 8.355], [6.335, 3.246, 5.856], [3.561, 4.658, 6.526], [7.108, 3.269, 8.804], [5.575, 0.49, 4.813]], "Ti": [[9.036, 5.241, 9.375], [2.442, 8.205, 0.993]], "Y": [[5.368, 6.475, 9.101], [1.744, 6.252, 7.986], [8.322, 6.026, 6.056], [2.047, 0.37, 4.989], [8.501, 0.963, 6.337], [9.563, 9.567, 1.565], [6.062, 0.212, 9.809], [5.666, 7.995, 2.662], [1.203, 6.542, 3.928]]}}, "structure_relaxed_by_dft": {"cubic_cell_side_angstrom": 10.03, "positions_angstrom": {"N": [[8.083, 2.478, 9.934], [6.926, 9.327, 5.255], [2.776, 6.062, 5.833], [2.614, 1.688, 3.189], [2.266, 3.485, 6.797], [4.209, 0.619, 5.867], [5.163, 0.189, 3.235], [9.61, 9.445, 7.618], [4.665, 8.224, 6.938], [2.23, 4.454, 1.923], [7.367, 4.965, 8.623], [4.738, 4.762, 0.622], [7.378, 7.57, 7.57], [0.782, 4.27, 9.135], [2.815, 2.919, 9.695], [8.828, 5.004, 1.164], [4.912, 4.114, 5.753], [0.463, 2.694, 1.587], [5.29, 6.832, 4.722]], "O": [[9.232, 5.553, 3.786], [0.954, 1.591, 8.314], [6.694, 5.697, 2.95], [4.421, 4.607, 3.323], [9.645, 6.924, 8.742], [7.269, 2.833, 7.173], [1.16, 9.429, 9.898], [6.524, 1.867, 5.039], [5.669, 8.132, 0.463], [2.218, 9.569, 7.294], [1.007, 7.976, 2.131], [7.085, 4.451, 4.998], [5.546, 2.759, 9.018], [7.936, 8.572, 2.784], [8.046, 3.288, 2.699], [0.083, 4.929, 6.377], [2.771, 8.322, 4.704], [3.4, 9.671, 1.49], [6.672, 0.062, 7.699], [4.2, 0.239, 8.782], [0.182, 2.166, 5.768], [9.445, 0.109, 4.233], [3.827, 5.235, 8.024], [3.536, 6.831, 2.131], [2.84, 7.256, 9.529], [8.277, 8.973, 9.922], [4.712, 1.927, 1.24], [9.254, 7.712, 5.052], [1.311, 3.92, 4.246]], "Si": [[3.93, 0.957, 2.355], [8.398, 8.888, 4.32], [1.534, 3.691, 0.561], [0.985, 9.987, 8.366], [1.676, 3.064, 2.88], [5.583, 5.22, 4.305], [3.808, 5.2, 1.938], [4.444, 3.172, 0.138], [0.858, 3.614, 5.793], [3.911, 9.781, 7.304], [8.666, 8.31, 8.464], [8.831, 3.181, 1.248], [8.149, 4.965, 2.767], [6.39, 8.708, 6.829], [3.894, 7.367, 5.528], [1.794, 2.974, 8.349], [6.319, 3.249, 5.864], [3.547, 4.655, 6.529], [7.097, 3.295, 8.819], [5.567, 0.508, 4.823]], "Ti": [[9.032, 5.246, 9.405], [2.5, 8.197, 0.987]], "Y": [[5.374, 6.442, 9.106], [1.755, 6.242, 7.996], [8.284, 6.022, 6.035], [2.036, 0.363, 5.003], [8.476, 0.973, 6.376], [9.589, 9.511, 1.525], [6.027, 0.197, 9.82], [5.694, 7.983, 2.65], [1.202, 6.517, 3.913]]}}, "run_times": ["a learned potential's quench at 7 K/ps in LAMMPS, 4 melts to a run, 4 runs (399 atoms): 4,717 to 5,906 s each on 4 vCPUs (AMD EPYC).", "a learned potential's quench of 6 small cells in LAMMPS (79 atoms): 217 s on 4 vCPUs (AMD EPYC).", "r²SCAN relaxation, 6 runs (79 to 81 atoms): 36 to 127 s each on 16 vCPUs (Intel Xeon).", "r²SCAN single point, 6 runs (79 to 81 atoms): 10 to 16 s each on 16 vCPUs (Intel Xeon).", "HSE06 single point, 6 runs (79 to 81 atoms): 19 to 43 s each on 16 vCPUs (Intel Xeon)."]}